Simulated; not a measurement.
{"film": "amorphous In–Ga–Zn oxide (In:Ga:Zn = 4:1:1)", "defect": "an added N₂ molecule", "method": "Plane-wave PAW DFT in our DFT code, at the one k-point (¼, ¼, ¼) and at the film's own fixed lattice. r²SCAN found the structures, with the middle of a smooth cutoff at 330 eV in the searches and then at 540 eV. HSE06, DD-PBE0 and HISS are single points at those structures, at 510 eV. DD-PBE0 has 1/ε∞ = 0.257 of exact exchange, by the film's calculated ε∞, and HISS is a double range-separated hybrid. An even number of electrons was relaxed without spin, and then tested for a lower magnetic state in r²SCAN, but not in the hybrids. \"HSE06, relaxed\" is no single point, but has each structure converged again in HSE06. At each charge DFT relaxed starting structures about the site. Where a first round of those gave a form of the wanted sort, with an even number of electrons, a learned potential proposed more. The lowest form of that sort was taken, which needn't be the lowest in the cell. Where hops were searched, it then settled, step by step, into any lower minimum that it reaches with its charge kept, either over less than 0.2 eV or, if that minimum is no hop away, by a way no higher than its lowest hop. The film wasn't annealed about it. Only whole, neutral N₂ was searched. The first starts lay within about 3.5 Å of the chosen O, and were followed wherever they relaxed to. No dispersion correction was added, which would lower a molecule's energy in the film. Its turning and rattling are treated as harmonic vibrations, which is crude in a wide void. A hop moves the defect by over 1.5 Å, or changes which anions are bonded to each other. It keeps its charge all the way, and in r²SCAN has a barrier back of at least 0.15 eV. Ways on which the charge leaves for a band weren't aimed at, and don't count. A hop may only cross the void that it's in, and leaving that can take several times as much, so the lowest doesn't show how mobile it is. It starts beside its cell's widest void, so the barriers to leaving that are probably higher than those between narrower places. A hop's barrier is r²SCAN's highest saddle over the start, with no zero-point energy or correction for images. Where it has several, those within 0.1 eV of that one were tested too, and some lower ones, as where its prefactor is large. Its rate adds the waiting time over any of them that lengthens the wait by a quarter or more in some method. An untested one may still be the slowest. A rate is along that one way, and counts no time in any minimum but the start. A hop's end may fall further. A single hop may be undone, so these aren't the activation energies of diffusion. Rates are from harmonic transition-state theory with quantum modes and no thermal expansion, times Skodje and Truhlar's tunnelling factor for a parabolic barrier. A prefactor is one saddle's rate divided by exp(−barrier/kT), so it includes the zero-point energy, which the barrier leaves out. Every method's rate has r²SCAN's prefactor, in which any other mode within 15 cm⁻¹ of zero counts as 15. A hop is a site's lowest of its sort in r²SCAN, even where the defect would sooner ionise. A site has no value where none of that sort was converged, and may have none where its search suggests a lower one, so those that have one needn't be typical. Nor has it one in a method in which the hop is shallow, with a filled level at its start or a counted saddle over the conduction edge or within 0.3 eV of it. Of a site's hops that end with the same sort of bonds among anions, only the lowest counts, and none does where a lower way was left unjoined. Two sites that lead to one form and hop count once. Each quantity is over the sites that have it in all the methods shown, if there are at least four, and a method that lacks over a fifth of its sites isn't shown. Any groups are by the metals about the defect's anion at the start.", "film's_making": "The film is modelled by 7 cubic, periodic and stoichiometric cells of 174 atoms, with no surface and no hydrogen of their own. A learned potential cooled each from a melt, at 10 K/ps from 1,900 to 700 K, at no pressure. 1 more of this film's cells was dropped for beginning to crystallise. r²SCAN relaxed the cells to zero pressure, though a cube keeps a shear stress of about 1 GPa, and aged them: it put a vacancy (neutral, and +2) or a proton at each O, or a hydride beside each metal atom, relaxed, undid that and relaxed again, and kept any form that was over 0.04 eV lower with no O–O or metal–metal bond. A wider search can still find lower ones. A sputtered or ALD film isn't made so, and its structure may differ.", "known_errors": {"hops": "At 14 sites of seven such defects in two compositions, r²SCAN's search was repeated with about twice the starts and paths. Two, of F and Cl in an O's place, found lower starts and hadn't ended. Of the others' 14 lowest barriers, eight stayed within 0.05 eV, and six fell, by 3 to 23%, so a lower hop is often missed. Converged again in cells four times as large, in r²SCAN at the lower cutoff, 13 barriers moved by 0.06 eV (root mean square; 4% of their mean), and one of them by about 20%. Another, which moves 26 atoms, didn't converge there. At the same structures, 94 r²SCAN barriers, none of them O₂'s, differed in VASP by 0.05 eV (root mean square; 4% of their mean), and the oxide ion's by 9%. Against the RPA at the same structures, 131 barriers of F, Cl, N₂ and the oxide ion differed by 8% in r²SCAN, 4% in HSE06, 5% in DD-PBE0 and 14% in HISS (root mean squares, over their mean of 1.3 eV). These defects' prefactors weren't tested, and nor was the harmonic approximation."}, "lab_check": {"hops": "We know of no measured barrier or rate that is surely this defect's, so these values are unchecked."}, "density_g/cm³": 6.37, "sites": "7 in 7 cells, each an O that was chosen beside its cell's widest void", "of_which_are_in_a_lower_form_of_their_cell,_to_which_the_defect_led,_and_needn't_be_typical": 1, "sites_at_which_a_hop_was_found,_by_charge": {"0": 7}, "the barrier of the lowest hop found at charge 0 (N₂ moves to another place), in eV": {"sites": 7, "mean": {"r²SCAN": 1.81, "HSE06": 1.82, "DD-PBE0": 1.82, "HISS": 1.85, "HSE06, relaxed": 1.82}, "standard_deviation": {"r²SCAN": 0.69, "HSE06": 0.69, "DD-PBE0": 0.69, "HISS": 0.67, "HSE06, relaxed": 0.69}, "least": {"r²SCAN": 1.23, "HSE06": 1.2, "DD-PBE0": 1.2, "HISS": 1.14, "HSE06, relaxed": 1.21}, "most": {"r²SCAN": 3.19, "HSE06": 3.17, "DD-PBE0": 3.16, "HISS": 3.08, "HSE06, relaxed": 3.17}}, "log10 of the rate per second of the lowest hop found at charge 0 (N₂ moves to another place), at 100 °C": {"sites": 7, "mean": {"r²SCAN": -12.4, "HSE06": -12.5, "DD-PBE0": -12.5, "HISS": -12.9, "HSE06, relaxed": -12.5}, "standard_deviation": {"r²SCAN": 9.5, "HSE06": 9.3, "DD-PBE0": 9.3, "HISS": 8.9, "HSE06, relaxed": 9.3}}, "log10 of the rate per second of the lowest hop found at charge 0 (N₂ moves to another place), at 250 °C": {"sites": 7, "mean": {"r²SCAN": -5.3, "HSE06": -5.4, "DD-PBE0": -5.4, "HISS": -5.7, "HSE06, relaxed": -5.4}, "standard_deviation": {"r²SCAN": 6.8, "HSE06": 6.6, "DD-PBE0": 6.6, "HISS": 6.3, "HSE06, relaxed": 6.6}}, "log10 of the rate per second of the lowest hop found at charge 0 (N₂ moves to another place), at 400 °C": {"sites": 7, "mean": {"r²SCAN": -1.4, "HSE06": -1.5, "DD-PBE0": -1.5, "HISS": -1.7, "HSE06, relaxed": -1.5}, "standard_deviation": {"r²SCAN": 5.3, "HSE06": 5.2, "DD-PBE0": 5.1, "HISS": 4.8, "HSE06, relaxed": 5.1}}}